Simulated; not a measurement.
{"formula": "Ta4Ni3Te16", "space_group": "C2/m", "property": "Bader charges", "method": {"name": "r²SCAN+rVV10, with Bader's analysis of the density", "program": "our DFT code", "known_error": "In our tests on over 100 crystals, our DFT code's and VASP's mean charges of an element differed by 0.01 e in the median, and by about 0.3 e at most, in perchlorates, where our DFT code's match a calculation with all the electrons."}, "notes": ["Sites are numbered by element in the order of the structure's list, and are given only where an element's atoms differ by 0.05 e or more.", "A Bader charge is not an oxidation state: in a salt it's usually smaller, and in an alloy it also counts how the atoms share the space.", "Our own script averages the atoms' charges, and gives any maximum of the density on a bond between two like atoms of a non-metal or metalloid to those atoms.", "Electrons between the atoms, as in an electride, count as an atom's unless the density has a maximum there.", "The values leave out spin–orbit coupling."], "structure": {"cell": {"a": 21.244, "b": 3.705, "c": 17.719, "beta": 118.95}, "sites": [["Ni", "2a", 0, 0, 0], ["Ni", "4i", 0.166, 0, 0.6794], ["Ta", "4i", 0.2967, 0, 0.4212], ["Ta", "4i", 0.4192, 0, 0.1483], ["Te", "4i", 0.0201, 0, 0.2643], ["Te", "4i", 0.0946, 0, 0.5134], ["Te", "4i", 0.1207, 0, 0.9879], ["Te", "4i", 0.1899, 0, 0.8795], ["Te", "4i", 0.2397, 0, 0.2504], ["Te", "4i", 0.3091, 0, 0.5927], ["Te", "4i", 0.417, 0, 0.3132], ["Te", "4i", 0.4584, 0, 0.8879]], "relaxed_in": "r²SCAN+rVV10", "starting_structure": "a guess, made by putting other elements into another crystal's structure, and relaxing or resizing it with learned potentials"}, "values": {"mean_charges_e": {"Ni": -0.02, "Ta": 1.38, "Te": -0.34}, "charges_of_unlike_sites_e": {"Ni1": 0.03, "Ni2": -0.05, "Te1": -0.44, "Te2": -0.47, "Te3": -0.32, "Te4": -0.33, "Te5": -0.3, "Te6": -0.56, "Te7": -0.11, "Te8": -0.2}, "mean_basin_volumes_Å3": {"Ni": 12.9, "Ta": 14.8, "Te": 32.0}}, "ground_state": {"method": "r²SCAN+rVV10", "program": "our DFT code", "energy_above_hull_meV_per_atom": 17, "magnetic_order": "none"}, "run_times": {"this_property": ["Our DFT code, r²SCAN+rVV10 single point with Bader charges (23 atoms, 180 k-points): 83 s on 16 vCPUs (Intel Xeon)."]}}